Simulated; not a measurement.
{"material": "Fm-3m Fe₃Al(110) on P-4m2 AlGaAs₂(100) [zincblende (110)]", "family": "metals on semiconductors and insulators", "design": {"substrate": "AlGaAs2", "film": "Fe3Al", "fit": 1}, "method": "One abrupt interface between two stoichiometric slabs in vacuum, at 0 K, with the film strained to the substrate. Indices are on the axes of each space group's standard setting. Each crystal was relaxed beforehand in r²SCAN+rVV10 in VASP. The learned potential PET-MAD ranked its faces and endings, and with D3 chose the arrangement, and but for magnetic metals and some other magnets set the film's thinning and inner displacements and each slab's far face, which DFT holds as they are. r²SCAN+rVV10 in our DFT code (PAW, 480 eV, dipole correction) relaxed up to 6 Å on each side of the interface, and the same atoms of each slab alone, for up to three pairs of endings. The values are those of the pair with the highest work of separation less the cost of its two cuts, which is the potential's less what the bare slabs gain in DFT. Band edges are those of the unstrained bulk crystals in HSE06, plus any spin–orbit shift from r²SCAN in VASP, lined up by the atoms' potentials in each slab's middle, and followed to the interface along any field there.", "check_against_measurements": {"summary": "The barriers were compared with published measurements on 249 pairs, whatever face was measured and with a pair's two barriers related by its measured gap, and were 0.45 eV off for electrons and 0.53 for holes (root mean square), with the largest misses on wide gaps. Their differences between two substrates under one metal beat predicting none, though for electrons only narrowly without the gaps of over 5 eV, but those between two metals on one substrate didn't: they were 0.44 eV off against 0.38, though 70% of those measured at 0.2 eV or more had the right sign. The works were compared with those of 62 pairs, mostly from liquid drops on ceramics or glass and then raised by 28% (the median by which the solid metals' calculated surface energies exceed their liquids' measured surface tensions), and were 0.76 J/m² too high on average, most of all on nitrides, SiC and diamond, and their differences were worse than predicting none (1.04 against 0.54 J/m²). The dipole is unchecked. Where two metals' barriers were calculated to differ by 0.65 eV or more, the measured difference was typically a third of that, so a ranking of metals is the calculation's, and may not hold in real contacts. The 25 electron barriers that were calculated at 0.6 eV or less, with 1.5 eV or more for holes, were 0.5 eV too low on average. About a fifth of the library was added after this comparison: most of its magnets, ordered alloys and semimetals, every crystal of over 24 atoms, and those with Pr, Nd or a noble gas. Eleven electron barriers with those metals, seven of them Cr's, were then 0.77 eV off, or 0.43 without Cr on BN, which was 2.2 eV too low. Three more were stopped unfinished.", "properties": {"electron barrier": {"bar": "missed, with an error in a change of substrate of 0.63 eV, against a bar of 0.40 and 1.31 for predicting no change", "least_change_taken_as_resolved": "0.65 eV"}, "hole barrier": {"bar": "missed, with an error in a change of substrate of 0.80 eV, against a bar of 0.40 and 1.71 for predicting no change", "least_change_taken_as_resolved": "0.8 eV"}}, "failed": {"a barrier's change between two metals on one substrate": "an error of 0.44 eV, against a bar of 0.40 and 0.38 for predicting no change", "work of separation": "an error in a change of 1.04 J/m², against a bar of 0.45 and 0.54 for predicting no change"}}, "known_limit": "Against measurements of liquid metals on crystals with a gap, this method's works of separation did worse than predicting no change. They are those of ideal, clean faces, and can be many times the measured ones, above all on diamond, SiC and nitrides.", "warnings": ["r²SCAN often makes a magnetic metal's moments too large, as it may Fe₃Al's.", "Under this face, AlGaAs₂'s ordered cell has planes with unlike shares of Ga and Al, where a random alloy's are alike. So its bare levels and the values belong to this ordering and ending, and needn't be the alloy's.", "AlGaAs₂ is a small ordered cell, which stands for a crystal whose mixed atoms are usually disordered. Its gap and band edges may differ from a random one's by a few tenths of an eV.", "Nothing tests how far the two crystals would react in time, or whether this interface could be grown. Other faces, endings or oxygen contents can give very different values."], "caution": "Some of these results are doubtful; see the notes after them.", "substrate": {"formula": "AlGaAs2", "space_group": "P-4m2", "lattice_lengths_A": [3.996, 3.996, 5.672], "face": "(100)", "cells_in_the_ending": 1, "outer_planes_before_relaxing": "AlAs, GaAs at 2.0 Å", "on_the_relaxed_bare_face": "each element's outermost atom lies at a depth of 0.0 Å for As, 0.7 Å for Al and 2.2 Å for Ga", "hse06_gap_eV": 1.75, "r2scan_rvv10_gap_without_spin_orbit_coupling_eV": 1.46, "spin_orbit_coupling_included": true, "bare_ionisation_energy_eV": 5.41, "bare_electron_affinity_eV": 3.66}, "film": {"formula": "Fe3Al", "space_group": "Fm-3m", "lattice_lengths_A": [5.755, 5.755, 5.755], "face": "(110)", "cells_in_the_ending": 1, "outer_planes_before_relaxing": "Fe₃Al, Fe₃Al at 2.0 Å", "on_the_relaxed_bare_face": "each element's outermost atom lies at a depth of 0.0 Å for Al and 0.0 Å for Fe", "note": "The lattice lengths are the unstrained crystal's, and the bare levels the strained film's.", "bare_work_function_eV": 4.88}, "fit": "1 cell of Fe₃Al(110) on 1 of AlGaAs₂(100), with [1-10] along [010], in 22.7 Å² and 48 atoms; the film is strained by −1.4% and −1.8% in the plane and +1.8% along its normal", "values": {"electron_barrier_eV": 0.56, "hole_barrier_eV": 1.19, "work_of_separation_J_per_m2": 2.3, "shortest_distance_across_A": 2.37, "interface_dipole_eV": 0.65}, "standard_errors": {}, "definitions": {"electron_barrier_eV": "The substrate's conduction edge less the Fermi level.", "hole_barrier_eV": "The Fermi level less the substrate's valence edge.", "work_of_separation_J_per_m2": "The energy to part the interface into two relaxed slabs, with the film still strained.", "shortest_distance_across_A": "The shortest distance between an atom of the substrate and one of the film.", "interface_dipole_eV": "How far joining raises the film's levels against the substrate's, from where a common vacuum level puts them."}, "search": ["the learned potential PET-MAD, with D3's dispersion, relaxed 32 placings of 2 pairs of endings, and has a work of separation of 2.67 J/m² for this one", "AlGaAs₂ ends, before relaxing and in one cell of its face, in AlAs, GaAs at 2.0 Å", "Fe₃Al ends, before relaxing and in one cell of its face, in Fe₃Al, Fe₃Al at 2.0 Å", "AlGaAs₂'s indices are on its ordered cell's axes, and its (100) is the (110) face of its parent zincblende", "the potential has no spin, and was given Cr in place of Fe", "in the search, magnetic Fe₃Al kept its bulk's structure throughout"], "other_endings": ["in the same DFT with AlGaAs₂ ending in GaAs, AlAs at 2.0 Å, which ranks 0.11 J/m² behind: electron barrier 0.57 eV, hole barrier 1.18 eV, dipole +0.55 eV and work of separation 2.19 J/m², with a bare ionisation energy of 5.51 eV for AlGaAs₂ and Fe–As nearest across (its joined cell's furthest atom, of Al, moved 0.60 Å; less sure, for a slab that may have changed form)"], "bonding": "shortest distance across 2.37 Å (Fe–As, the film's atom first); contacts within 1.17 times their covalent radii and 0.7 Å of both atoms' shortest: Fe–As 17.6 per nm² at 2.37–2.87 Å, Al–Al 4.4 per nm² at 2.56 Å, Fe–Al 13.2 per nm² at 2.61–2.77 Å", "magnetism": ["bulk Fe₃Al is ferromagnetic, with 2.6 µB on Fe and 7.3 µB for each formula unit, which came lowest from 10 collinear starts in VASP's r²SCAN before it was relaxed, by 131 meV for each magnetic atom; longer and non-collinear orders weren't tried, and the real crystal's may differ", "in our DFT code's spheres, which differ from VASP's, its magnetic atoms nearest the interface have 2.5 to 2.8 µB on Fe, against 2.7 to 2.9 µB on Fe at the bare face; inside the slab they have 2.5 to 2.6 µB on Fe", "with spins started as in the bulk, the joined cell has 44.5 µB, and its parts 44.8"], "moments_of_the_structures_atoms_bohr_magnetons": [0.0, 0.0, 0.0, 0.0, 0.0, 0.0, 0.0, 0.0, 0.0, 0.0, -0.0, 0.0, 0.0, -0.0, -0.0, 0.0, 0.0, 0.0, 0.0, 0.0, 0.02, 0.01, -0.0, 0.03, 2.82, 2.81, 2.81, -0.13, 2.62, 2.54, 2.54, -0.1, 2.63, 2.5, 2.51, -0.11, 2.6, 2.57, 2.57, -0.11, 2.67, 2.52, 2.48, -0.1, 2.8, 2.51, 2.47, -0.09], "structure": {"cell_A": [[3.996, 0.0, 0.0], [0.0, 5.672, 0.0], [0.0, 0.0, 48.0]], "symbols": "Ga As Al As Ga As Al As Ga As Al As Ga As Al As Ga As Al As Ga As Al As Fe Fe Fe Al Fe Fe Fe Al Fe Fe Fe Al Fe Fe Fe Al Fe Fe Fe Al Fe Fe Fe Al", "substrate_atoms": 24, "positions_from_the_learned_potential_A": [[3.99, 5.25, 7.36], [1.99, 4.08, 6.67], [2.0, 2.85, 8.8], [3.99, 1.43, 8.92], [0.0, 5.65, 10.92], [2.0, 4.22, 10.87], [2.0, 2.84, 12.89], [0.0, 1.42, 12.89], [0.0, 0.0, 14.89], [2.0, 4.25, 14.89], [2.0, 2.84, 16.89], [0.0, 1.42, 16.89], [0.0, 0.0, 18.89], [2.0, 4.25, 18.89], [2.0, 2.84, 20.89], [0.0, 1.42, 20.89], [0.0, 0.0, 22.88], [2.0, 4.25, 22.88], [2.0, 2.83, 24.85], [0.0, 1.43, 24.9], [0.01, 5.66, 26.86], [2.01, 4.25, 26.86], [1.89, 2.91, 28.87], [3.91, 1.28, 29.0], [0.27, 4.23, 41.33], [2.27, 2.81, 41.33], [2.27, 5.65, 41.33], [0.27, 1.39, 41.33], [2.27, 1.39, 39.26], [0.27, 5.65, 39.26], [0.27, 2.81, 39.26], [2.27, 4.23, 39.26], [0.27, 4.23, 37.19], [2.27, 2.81, 37.19], [2.27, 5.65, 37.19], [0.27, 1.39, 37.19], [2.27, 1.39, 35.12], [0.27, 5.65, 35.12], [0.27, 2.81, 35.12], [2.27, 4.23, 35.12], [0.27, 4.23, 33.05], [2.27, 2.81, 33.05], [2.27, 5.65, 33.05], [0.27, 1.39, 33.05], [2.27, 1.39, 30.98], [0.27, 5.65, 30.98], [0.27, 2.81, 30.98], [2.27, 4.23, 30.98]], "relaxed_positions_A": [[3.99, 5.25, 7.36], [1.99, 4.08, 6.67], [2.0, 2.85, 8.8], [3.99, 1.43, 8.92], [0.0, 5.65, 10.92], [2.0, 4.22, 10.87], [2.0, 2.84, 12.89], [0.0, 1.42, 12.89], [0.0, 0.0, 14.89], [2.0, 4.25, 14.89], [2.0, 2.84, 16.89], [0.0, 1.42, 16.89], [0.0, 0.0, 18.89], [2.0, 4.25, 18.89], [2.0, 2.84, 20.89], [0.0, 1.42, 20.89], [0.0, 0.0, 22.88], [2.0, 4.25, 22.88], [1.98, 2.83, 24.88], [-0.02, 1.42, 24.88], [-0.03, 5.65, 26.86], [1.97, 4.25, 26.88], [1.94, 2.97, 28.95], [3.93, 1.29, 28.96], [0.52, 4.23, 41.3], [2.52, 2.82, 41.3], [2.52, 5.65, 41.3], [0.52, 1.4, 41.3], [2.52, 1.4, 39.23], [0.52, 5.65, 39.23], [0.52, 2.82, 39.23], [2.52, 4.23, 39.23], [0.52, 4.23, 37.16], [2.52, 2.82, 37.16], [2.52, 5.65, 37.16], [0.52, 1.4, 37.16], [2.37, 1.4, 35.15], [0.36, 5.67, 35.04], [0.36, 2.79, 35.04], [2.36, 4.23, 35.13], [0.0, 4.22, 32.97], [1.99, 2.78, 33.12], [1.99, 5.68, 33.13], [-0.02, 1.4, 32.91], [1.96, 1.36, 31.0], [-0.04, 5.55, 30.87], [-0.03, 2.89, 30.83], [1.96, 4.26, 31.16]], "largest_force_eV_per_A": 0.034}, "notes_on_the_results": {"warnings": ["In the joined cell, through much of the slab of Fe₃Al, some distances between neighbours have changed by about 0.3 Å beyond any strain, so it may no longer have the structure that is named."]}, "run_times": ["structure search with the learned potential PET-MAD and D3 (48 atoms): 91 s on 16 vCPUs (AMD EPYC).", "r²SCAN+rVV10 potentials and edges of a bulk crystal in our DFT code (4 atoms): 7 s on 16 vCPUs (Intel Xeon).", "HSE06 band edges of a bulk crystal in our DFT code (4 atoms): 9 s on 16 vCPUs (AMD EPYC).", "r²SCAN+rVV10 relaxation of a slab in our DFT code, 7 runs (24 to 48 atoms): 27 to 1,114 s each on 16 vCPUs (Intel Xeon).", "r²SCAN+rVV10 single point of a slab in our DFT code, 5 runs (24 to 48 atoms): 36 to 324 s each on 16 vCPUs (AMD EPYC, Intel Xeon)."]}